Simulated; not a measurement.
{"material": "P3₂21 SiO₂(01-11) on Fd-3m ZnAl₂S₄(100)", "family": "junctions of semiconductors and insulators", "design": {"substrate": "ZnAl2S4", "film": "SiO2", "fit": 1}, "method": "One abrupt interface between two stoichiometric slabs in vacuum, at 0 K, with the film strained to the substrate. Indices are on the axes of each space group's standard setting. Each crystal was relaxed beforehand in r²SCAN+rVV10 in VASP. The learned potential PET-MAD ranked its faces and endings, and with D3 chose the arrangement, and but for magnetic metals and some other magnets set the film's thinning and inner displacements and each slab's far face, which DFT holds as they are. r²SCAN+rVV10 in our DFT code (PAW, 480 eV, dipole correction) relaxed up to 6 Å on each side of the interface, and the same atoms of each slab alone, for up to three pairs of endings. The values are those of the pair with the highest work of separation less the cost of its two cuts, which is the potential's less what the bare slabs gain in DFT. A further search with PET-MAD and D3 then tried ZnAl₂S₄(100) ending in a chessboard of its tetrahedral cations, which needs a doubled cell. Its best pair of endings was relaxed in the same way, with its next if that was within 0.5 J/m², unless the potential put them over 1.5 J/m² behind the first search's best. They're ranked against single points of the first search's leading pair on that build. In that ranking the cuts' costs are from the bare slabs' DFT energies, with the potential's allowance for one face of a slab having relaxed more than the other. Any lead of under 0.4 J/m² then counts as a tie. Band edges are those of the unstrained bulk crystals in HSE06, plus any spin–orbit shift, lined up by the atoms' potentials in each slab's middle, and followed to the interface along any field there. The spin–orbit shifts of ZnAl₂S₄ are from r²SCAN in VASP.", "check_against_measurements": {"summary": "The valence offsets were compared with published measurements on 103 pairs, whatever face was measured, and the conduction offsets on 40, many of them derived from measured gaps. They were 0.91 and 0.93 eV off (root mean square). Half of the valence offsets were within 0.38 eV, but 19 missed by over 1 eV, and the worst by 3.9 eV. Sorted afterwards, those with a face that is said to be made neutral by a partly filled plane, or with a warning of a field, did no better than predicting no change, and those with a gap of over 6 eV were about 1.2 eV off. The work and the dipole are unchecked. About a fifth of the library was added after this comparison: most of its magnets, ordered alloys and semimetals, every crystal of over 24 atoms, and those with Pr, Nd or a noble gas.", "properties": {"valence offset": {"bar": "missed, with a mean error in a change of 0.92 eV, against a bar of 0.35 and 1.76 for predicting no change", "least_change_taken_as_resolved": "0.95 eV"}, "conduction offset": {"bar": "missed, with a mean error in a change of 0.70 eV, against a bar of 0.35 and 1.42 for predicting no change", "least_change_taken_as_resolved": "0.95 eV"}}}, "known_limit": "Our DFT code often warns that a k-mesh, which is shifted off Γ, lacks the crystal's symmetry. For 107 bulk crystals with that warning, the HSE06 gaps were within 0.1 eV of VASP's. Its effect on the slabs is untested.", "warnings": ["Nothing tests how far the two crystals would react in time, or whether this interface could be grown. Other faces, endings or oxygen contents can give very different values."], "caution": "Some of these results are doubtful; see the notes after them.", "substrate": {"formula": "ZnAl2S4", "space_group": "Fd-3m", "lattice_lengths_A": [9.982, 9.982, 9.982], "face": "(100)", "cells_in_the_ending": 2, "outer_planes_before_relaxing": "Zn, Al₄S₈ at 1.2 Å, Zn₂ at 2.5 Å", "on_the_relaxed_bare_face": "each element's outermost atom lies at a depth of 0.0 Å for S, 0.0 Å for Zn and 0.5 Å for Al", "hse06_gap_eV": 3.41, "r2scan_rvv10_gap_without_spin_orbit_coupling_eV": 2.88, "spin_orbit_coupling_included": true, "bare_ionisation_energy_eV": 7.0, "bare_electron_affinity_eV": 3.59}, "film": {"formula": "SiO2", "space_group": "P3_221", "lattice_lengths_A": [4.874, 4.874, 5.383], "face": "(01-11)", "cells_in_the_ending": 1, "outer_planes_before_relaxing": "O, SiO at 0.9 Å, SiO₂ at 1.3 Å, SiO at 1.7 Å", "on_the_relaxed_bare_face": "each element's outermost atom lies at a depth of 0.0 Å for O and 0.9 Å for Si", "note": "The lattice lengths are the unstrained crystal's, and the bare levels the strained film's.", "hse06_gap_eV": 7.86, "r2scan_rvv10_gap_without_spin_orbit_coupling_eV": 6.59, "spin_orbit_coupling_included": false, "bare_ionisation_energy_eV": null, "bare_electron_affinity_eV": null}, "fit": "3 cells of SiO₂(01-11) on 2 of ZnAl₂S₄(100), with [1-101] along [001], in 99.6 Å² and 274 atoms; the film is strained by +3.2% and −3.5% in the plane and +0.4% along its normal", "values": {"valence_offset_eV": -2.26, "conduction_offset_eV": 2.19, "work_of_separation_J_per_m2": null, "shortest_distance_across_A": 1.73, "interface_dipole_eV": null, "alignment": "straddling (type I), with the lower conduction edge in ZnAl₂S₄ and the higher valence edge in ZnAl₂S₄"}, "standard_errors": {}, "definitions": {"valence_offset_eV": "The film's valence edge less the substrate's.", "conduction_offset_eV": "The film's conduction edge less the substrate's.", "work_of_separation_J_per_m2": "The energy to part the interface into two relaxed slabs, with the film still strained.", "shortest_distance_across_A": "The shortest distance between an atom of the substrate and one of the film.", "interface_dipole_eV": "How far joining raises the film's levels against the substrate's, from where a common vacuum level puts them."}, "search": ["ZnAl₂S₄(100) is made neutral by a partly filled outer plane, and ends, before relaxing and in 2 cells of its face, in Zn, Al₄S₈ at 1.2 Å, Zn₂ at 2.5 Å", "SiO₂ ends, before relaxing and in one cell of its face, in O, SiO at 0.9 Å, SiO₂ at 1.3 Å, SiO at 1.7 Å", "SiO₂ is chiral, and the search may have laid it in either hand"], "other_endings": null, "bonding": "shortest distance across 1.73 Å (O–Al, the film's atom first); contacts within 1.17 times their covalent radii and 0.7 Å of both atoms' shortest: O–Al 3.0 per nm² at 1.73–1.74 Å, Si–S 3.0 per nm² at 2.15–2.20 Å, O–Zn 1.0 per nm² at 2.16 Å", "structure": {"cell_A": [[7.058, 7.058, 0.0], [-7.058, 7.058, 0.0], [0.0, 0.0, 53.76]], "symbols": "Zn S S S S Al Al Al Al S S S S Zn Zn S S S S Al Al Al Al S S S S Zn Zn S S S S Al Al Al Al S S S S Zn Zn S S S S Al Al Al Al S S S S Zn Zn S S S S Al Al Al Al S S S S Zn Zn S S S S Al Al Al Al S S S S Zn Zn S S S S Al Al Al Al S S S S Zn Zn S S S S Al Al Al Al S S S S Zn O Si O O Si O O Si O O Si O O Si O O Si O O Si O O Si O O Si O O Si O O Si O O Si O O Si O O Si O O Si O O Si O O Si O O Si O O Si O O Si O O Si O O Si O O Si O O Si O O Si O O Si O O Si O O Si O O Si O O Si O O Si O O Si O O Si O O Si O O Si O O Si O O Si O O Si O O Si O O Si O O Si O O Si O O Si O O Si O O Si O O Si O O Si O O Si O O Si O O Si O O Si O O Si O O Si O O Si O", "substrate_atoms": 112, "positions_from_the_learned_potential_A": [[3.53, 7.01, 7.48], [-1.59, 3.46, 7.44], [1.58, 10.51, 7.43], [-1.59, 10.66, 7.43], [1.59, 3.6, 7.43], [-0.13, 5.15, 7.94], [0.13, 1.91, 7.94], [0.13, 12.21, 7.94], [-0.14, 8.97, 7.94], [-5.47, 7.06, 7.76], [-1.59, 7.06, 7.75], [1.42, 7.05, 7.65], [5.64, 7.06, 7.65], [-3.53, 3.55, 8.73], [-3.53, 10.56, 8.73], [-0.0, 8.69, 10.22], [0.0, 12.49, 10.22], [0.01, 1.63, 10.22], [-0.01, 5.43, 10.22], [5.31, 7.06, 10.2], [1.74, 7.06, 10.2], [-1.82, 7.06, 10.11], [-5.24, 7.06, 10.11], [-3.53, 5.39, 10.24], [3.53, 8.68, 10.19], [3.53, 5.43, 10.18], [-3.53, 8.73, 10.24], [0.0, 10.59, 11.5], [-0.0, 3.53, 11.5], [1.89, 7.06, 12.58], [-1.89, 7.06, 12.58], [-5.16, 7.06, 12.58], [5.16, 7.06, 12.58], [3.53, 8.82, 12.67], [3.53, 5.29, 12.67], [-3.53, 8.82, 12.67], [-3.53, 5.29, 12.67], [-1.89, 10.59, 12.76], [1.89, 10.59, 12.76], [-1.89, 3.53, 12.76], [1.89, 3.53, 12.76], [0.0, 7.06, 13.92], [0.0, 0.0, 13.92], [-3.53, 5.16, 15.07], [-3.53, 8.95, 15.07], [3.53, 5.16, 15.07], [3.53, 8.95, 15.07], [1.76, 3.53, 15.17], [-1.76, 3.53, 15.17], [1.76, 10.59, 15.17], [-1.76, 10.59, 15.17], [0.0, 8.95, 15.26], [0.0, 5.16, 15.26], [-0.0, 1.89, 15.26], [0.0, 12.22, 15.26], [-3.53, 7.06, 16.41], [3.53, 7.06, 16.41], [-1.63, 3.53, 17.57], [1.63, 10.59, 17.57], [-1.63, 10.59, 17.57], [1.63, 3.53, 17.57], [0.0, 5.29, 17.66], [0.0, 1.76, 17.66], [0.0, 12.35, 17.66], [-0.0, 8.82, 17.66], [-5.42, 7.06, 17.75], [-1.63, 7.06, 17.75], [1.63, 7.06, 17.75], [5.42, 7.06, 17.75], [-3.53, 3.53, 18.91], [3.53, 3.53, 18.91], [0.0, 8.69, 20.07], [0.0, 12.48, 20.07], [0.0, 1.63, 20.07], [0.0, 5.42, 20.07], [5.29, 7.06, 20.16], [1.76, 7.06, 20.16], [-1.76, 7.06, 20.16], [-5.29, 7.06, 20.16], [-3.53, 5.42, 20.25], [3.53, 8.69, 20.25], [3.53, 5.42, 20.25], [-3.53, 8.69, 20.25], [0.12, 10.58, 21.45], [-0.04, 3.5, 21.43], [1.93, 7.12, 22.56], [-1.91, 7.05, 22.59], [-5.2, 7.07, 22.58], [5.18, 7.13, 22.56], [3.58, 8.88, 22.53], [3.52, 5.3, 22.64], [-3.72, 8.94, 22.6], [-3.52, 5.28, 22.71], [-1.9, 10.51, 22.59], [1.95, 10.53, 22.92], [-1.87, 3.46, 22.95], [1.85, 3.64, 22.65], [0.04, 6.5, 23.59], [7.03, 7.08, 24.05], [-3.45, 5.31, 25.1], [-3.81, 9.17, 24.95], [3.73, 5.45, 24.95], [3.28, 9.1, 25.75], [2.11, 4.05, 25.63], [-1.69, 3.6, 25.53], [1.76, 10.93, 25.5], [-1.86, 10.71, 24.86], [-0.81, 8.73, 25.93], [0.12, 5.12, 25.29], [-0.02, 1.75, 25.71], [-0.1, 12.14, 25.11], [-2.77, 7.33, 25.78], [-1.74, 11.05, 46.33], [-1.72, 6.12, 44.8], [0.09, 9.17, 45.4], [-2.63, 7.35, 45.18], [-0.88, 10.51, 45.19], [-0.23, 6.55, 44.68], [2.59, 4.64, 44.6], [0.65, 7.93, 44.6], [-1.63, 10.14, 43.75], [0.82, 8.22, 43.02], [-1.61, 10.5, 42.2], [-2.12, 6.51, 42.11], [4.56, 4.77, 41.88], [-2.98, 7.88, 41.74], [-0.15, 10.91, 41.64], [-2.05, 9.15, 41.4], [3.1, 5.14, 41.33], [0.76, 7.62, 40.49], [3.11, 5.41, 39.74], [0.75, 7.86, 38.89], [-2.11, 10.91, 38.7], [-0.13, 9.18, 38.54], [4.05, 5.17, 38.44], [-2.48, 8.23, 38.34], [0.24, 6.5, 38.19], [-1.6, 9.54, 38.0], [3.11, 4.94, 37.15], [-1.59, 9.78, 36.4], [3.1, 5.18, 35.55], [0.24, 8.22, 35.36], [-2.48, 6.49, 35.21], [-0.66, 9.54, 35.11], [4.57, 5.54, 35.01], [2.6, 3.81, 34.85], [0.75, 6.85, 34.66], [-1.59, 9.31, 33.82], [0.76, 7.09, 33.07], [-1.57, 9.58, 32.23], [2.66, 5.55, 32.13], [-2.46, 10.87, 31.87], [-3.03, 6.94, 31.74], [-0.09, 9.95, 31.72], [-2.06, 8.22, 31.54], [3.11, 4.17, 31.4], [0.95, 6.58, 30.47], [3.03, 4.38, 29.81], [0.7, 6.87, 28.92], [-2.29, 9.93, 28.47], [-0.35, 8.12, 28.89], [3.74, 4.16, 28.39], [-2.63, 7.36, 27.92], [4.74, 5.42, 28.16], [-1.54, 8.62, 27.96], [2.62, 3.96, 27.29], [0.62, 3.99, 46.33], [0.63, 13.17, 44.8], [-4.62, 9.17, 45.4], [-0.28, 0.29, 45.18], [1.47, 3.45, 45.19], [-4.93, 6.55, 44.68], [-2.12, 4.64, 44.6], [-4.05, 7.93, 44.6], [0.72, 3.08, 43.75], [-3.89, 8.22, 43.02], [0.75, 3.44, 42.2], [0.23, 13.57, 42.11], [-0.15, 4.77, 41.88], [-0.63, 0.82, 41.74], [2.2, 3.85, 41.64], [0.3, 2.1, 41.4], [-1.61, 5.14, 41.33], [-3.95, 7.62, 40.49], [-1.59, 5.41, 39.74], [-3.95, 7.86, 38.89], [0.24, 3.85, 38.7], [-4.84, 9.18, 38.54], [-0.66, 5.17, 38.44], [-0.13, 1.17, 38.34], [-4.46, 6.5, 38.19], [0.75, 2.48, 38.0], [-1.59, 4.94, 37.15], [0.76, 2.72, 36.4], [-1.6, 5.18, 35.55], [-4.46, 8.22, 35.36], [-0.13, 13.55, 35.21], [1.69, 2.49, 35.11], [-0.13, 5.54, 35.01], [-2.11, 3.81, 34.85], [-3.95, 6.85, 34.66], [0.76, 2.25, 33.82], [-3.95, 7.09, 33.07], [0.73, 2.52, 32.23], [-2.18, 5.58, 31.95], [-0.12, 3.86, 31.9], [6.36, 6.89, 31.74], [2.23, 2.86, 31.75], [0.18, 1.18, 31.49], [-1.6, 4.19, 31.36], [-3.89, 6.95, 30.35], [-1.61, 4.36, 29.77], [-4.03, 6.96, 28.74], [0.15, 2.78, 28.56], [-5.01, 8.09, 28.13], [-0.76, 4.15, 28.43], [6.83, 7.09, 28.31], [0.16, 5.5, 28.28], [0.49, 1.39, 27.81], [-1.77, 3.93, 27.24], [2.97, 11.05, 46.33], [2.98, 6.12, 44.8], [4.79, 9.17, 45.4], [2.07, 7.35, 45.18], [-3.23, 3.45, 45.19], [4.48, 6.55, 44.68], [0.24, 11.69, 44.6], [5.36, 7.93, 44.6], [3.07, 10.14, 43.75], [5.52, 8.22, 43.02], [3.1, 10.5, 42.2], [2.59, 6.51, 42.11], [2.21, 11.83, 41.88], [1.72, 7.88, 41.74], [-2.51, 3.85, 41.64], [2.65, 9.15, 41.4], [0.75, 12.2, 41.33], [5.46, 7.62, 40.49], [0.76, 12.47, 39.74], [5.46, 7.86, 38.89], [2.6, 10.91, 38.7], [4.57, 9.18, 38.54], [1.69, 12.23, 38.44], [2.22, 8.23, 38.34], [4.95, 6.5, 38.19], [3.1, 9.54, 38.0], [0.76, 12.0, 37.15], [3.11, 9.78, 36.4], [0.75, 12.24, 35.55], [4.95, 8.22, 35.36], [2.22, 6.49, 35.21], [4.05, 9.54, 35.11], [-4.84, 5.54, 35.01], [0.24, 10.87, 34.85], [5.46, 6.85, 34.66], [3.11, 9.31, 33.82], [5.46, 7.09, 33.07], [3.12, 9.58, 32.23], [0.26, 12.65, 31.94], [2.26, 10.9, 31.86], [1.76, 6.86, 31.82], [-2.45, 2.87, 31.75], [2.63, 8.2, 31.54], [0.78, 11.25, 31.32], [5.39, 6.63, 30.46], [0.8, 11.39, 29.71], [5.34, 6.75, 28.85], [2.81, 9.89, 28.84], [4.5, 8.04, 28.38], [1.84, 11.16, 28.5], [1.99, 7.41, 28.08], [-4.38, 5.47, 28.28], [3.09, 8.6, 27.89], [1.16, 10.75, 27.13]], "relaxed_positions_A": [[3.53, 7.01, 7.48], [-1.59, 3.46, 7.44], [1.58, 10.51, 7.43], [-1.59, 10.66, 7.43], [1.59, 3.6, 7.43], [-0.13, 5.15, 7.94], [0.13, 1.91, 7.94], [0.13, 12.21, 7.94], [-0.14, 8.97, 7.94], [-5.47, 7.06, 7.76], [-1.59, 7.06, 7.75], [1.42, 7.05, 7.65], [5.64, 7.06, 7.65], [-3.53, 3.55, 8.73], [-3.53, 10.56, 8.73], [-0.0, 8.69, 10.22], [0.0, 12.49, 10.22], [0.01, 1.63, 10.22], [-0.01, 5.43, 10.22], [5.31, 7.06, 10.2], [1.74, 7.06, 10.2], [-1.82, 7.06, 10.11], [-5.24, 7.06, 10.11], [-3.53, 5.39, 10.24], [3.53, 8.68, 10.19], [3.53, 5.43, 10.18], [-3.53, 8.73, 10.24], [0.0, 10.59, 11.5], [-0.0, 3.53, 11.5], [1.89, 7.06, 12.58], [-1.89, 7.06, 12.58], [-5.16, 7.06, 12.58], [5.16, 7.06, 12.58], [3.53, 8.82, 12.67], [3.53, 5.29, 12.67], [-3.53, 8.82, 12.67], [-3.53, 5.29, 12.67], [-1.89, 10.59, 12.76], [1.89, 10.59, 12.76], [-1.89, 3.53, 12.76], [1.89, 3.53, 12.76], [0.0, 7.06, 13.92], [0.0, 0.0, 13.92], [-3.53, 5.16, 15.07], [-3.53, 8.95, 15.07], [3.53, 5.16, 15.07], [3.53, 8.95, 15.07], [1.76, 3.53, 15.17], [-1.76, 3.53, 15.17], [1.76, 10.59, 15.17], [-1.76, 10.59, 15.17], [0.0, 8.95, 15.26], [0.0, 5.16, 15.26], [0.0, 1.89, 15.26], [0.0, 12.22, 15.26], [-3.53, 7.06, 16.41], [3.53, 7.06, 16.41], [-1.63, 3.53, 17.57], [1.63, 10.59, 17.57], [-1.63, 10.59, 17.57], [1.63, 3.53, 17.57], [0.0, 5.29, 17.66], [0.0, 1.76, 17.66], [0.0, 12.35, 17.66], [0.0, 8.82, 17.66], [-5.42, 7.06, 17.75], [-1.63, 7.06, 17.75], [1.63, 7.06, 17.75], [5.42, 7.06, 17.75], [-3.53, 3.53, 18.91], [3.53, 3.53, 18.91], [0.0, 8.69, 20.07], [0.0, 12.48, 20.07], [0.0, 1.63, 20.07], [0.0, 5.42, 20.07], [5.29, 7.06, 20.16], [1.76, 7.06, 20.16], [-1.76, 7.06, 20.16], [-5.29, 7.06, 20.16], [-3.53, 5.42, 20.25], [3.53, 8.69, 20.25], [3.53, 5.42, 20.25], [-3.53, 8.69, 20.25], [0.12, 10.58, 21.44], [-0.05, 3.51, 21.43], [1.93, 7.12, 22.56], [-1.91, 7.05, 22.59], [-5.2, 7.06, 22.58], [5.18, 7.12, 22.57], [3.57, 8.88, 22.53], [3.52, 5.3, 22.65], [-3.72, 8.94, 22.6], [-3.53, 5.28, 22.71], [-1.89, 10.51, 22.6], [1.94, 10.52, 22.93], [-1.88, 3.45, 22.97], [1.85, 3.63, 22.66], [0.04, 6.48, 23.6], [7.03, 7.07, 24.03], [-3.44, 5.31, 25.11], [-3.79, 9.17, 24.96], [3.71, 5.45, 24.96], [3.28, 9.1, 25.77], [2.1, 4.04, 25.64], [-1.71, 3.6, 25.55], [1.77, 10.94, 25.52], [-1.86, 10.72, 24.88], [-0.8, 8.73, 25.95], [0.11, 5.12, 25.31], [-0.0, 1.76, 25.73], [-0.11, 12.16, 25.14], [-2.74, 7.33, 25.78], [-1.74, 11.05, 46.33], [-1.72, 6.12, 44.8], [0.08, 9.17, 45.41], [-2.64, 7.35, 45.18], [-0.88, 10.51, 45.19], [-0.23, 6.55, 44.68], [2.59, 4.64, 44.61], [0.65, 7.93, 44.61], [-1.64, 10.14, 43.76], [0.81, 8.22, 43.03], [-1.61, 10.5, 42.21], [-2.12, 6.51, 42.11], [4.56, 4.77, 41.89], [-2.99, 7.88, 41.75], [-0.16, 10.91, 41.65], [-2.06, 9.15, 41.41], [3.1, 5.14, 41.33], [0.75, 7.63, 40.49], [3.11, 5.41, 39.74], [0.75, 7.87, 38.89], [-2.11, 10.91, 38.7], [-0.14, 9.18, 38.55], [4.04, 5.17, 38.45], [-2.49, 8.23, 38.35], [0.24, 6.5, 38.19], [-1.6, 9.54, 38.0], [3.11, 4.94, 37.16], [-1.6, 9.78, 36.41], [3.1, 5.18, 35.56], [0.24, 8.22, 35.37], [-2.49, 6.49, 35.21], [-0.66, 9.54, 35.11], [4.57, 5.54, 35.01], [2.59, 3.81, 34.86], [0.75, 6.85, 34.67], [-1.6, 9.31, 33.82], [0.75, 7.09, 33.07], [-1.56, 9.58, 32.24], [2.66, 5.54, 32.15], [-2.45, 10.87, 31.87], [-3.03, 6.94, 31.75], [-0.09, 9.95, 31.73], [-2.05, 8.21, 31.54], [3.11, 4.17, 31.41], [0.94, 6.57, 30.49], [3.02, 4.39, 29.82], [0.7, 6.87, 28.93], [-2.3, 9.92, 28.5], [-0.36, 8.12, 28.91], [3.74, 4.16, 28.4], [-2.63, 7.36, 27.94], [4.74, 5.42, 28.17], [-1.54, 8.62, 27.97], [2.62, 3.94, 27.29], [0.61, 3.99, 46.33], [0.63, 13.17, 44.8], [-4.62, 9.17, 45.41], [-0.28, 0.29, 45.18], [1.47, 3.45, 45.19], [-4.94, 6.55, 44.68], [-2.12, 4.64, 44.61], [-4.06, 7.93, 44.61], [0.72, 3.08, 43.76], [-3.89, 8.22, 43.03], [0.74, 3.44, 42.21], [0.23, 13.57, 42.11], [-0.15, 4.77, 41.89], [-0.63, 0.82, 41.75], [2.2, 3.85, 41.65], [0.3, 2.1, 41.41], [-1.61, 5.14, 41.33], [-3.95, 7.63, 40.49], [-1.6, 5.41, 39.74], [-3.96, 7.87, 38.89], [0.24, 3.85, 38.7], [-4.84, 9.18, 38.55], [-0.66, 5.17, 38.45], [-0.14, 1.17, 38.35], [-4.47, 6.5, 38.19], [0.75, 2.48, 38.0], [-1.6, 4.94, 37.16], [0.75, 2.72, 36.41], [-1.6, 5.18, 35.56], [-4.46, 8.22, 35.37], [-0.14, 13.55, 35.21], [1.69, 2.49, 35.11], [-0.14, 5.54, 35.01], [-2.11, 3.81, 34.86], [-3.96, 6.85, 34.67], [0.75, 2.25, 33.82], [-3.95, 7.09, 33.07], [0.73, 2.51, 32.23], [-2.17, 5.58, 31.97], [-0.11, 3.86, 31.91], [6.36, 6.88, 31.75], [2.24, 2.85, 31.76], [0.19, 1.17, 31.5], [-1.6, 4.19, 31.37], [-3.9, 6.94, 30.36], [-1.62, 4.37, 29.78], [-4.02, 6.96, 28.75], [0.15, 2.78, 28.59], [-5.01, 8.1, 28.15], [-0.76, 4.15, 28.44], [6.83, 7.1, 28.33], [0.15, 5.5, 28.29], [0.49, 1.4, 27.82], [-1.78, 3.93, 27.25], [2.96, 11.05, 46.33], [2.98, 6.12, 44.8], [4.79, 9.17, 45.41], [2.07, 7.35, 45.18], [-3.24, 3.45, 45.19], [4.47, 6.55, 44.68], [0.23, 11.69, 44.61], [5.36, 7.93, 44.61], [3.07, 10.14, 43.76], [5.52, 8.22, 43.03], [3.1, 10.5, 42.21], [2.58, 6.51, 42.11], [2.2, 11.83, 41.89], [1.72, 7.88, 41.75], [-2.51, 3.85, 41.65], [2.65, 9.15, 41.41], [0.74, 12.2, 41.33], [5.46, 7.63, 40.49], [0.75, 12.47, 39.74], [5.45, 7.87, 38.89], [2.59, 10.91, 38.7], [4.57, 9.18, 38.55], [1.69, 12.23, 38.45], [2.22, 8.23, 38.35], [4.95, 6.5, 38.19], [3.1, 9.54, 38.0], [0.75, 12.0, 37.16], [3.11, 9.78, 36.41], [0.75, 12.24, 35.56], [4.95, 8.22, 35.37], [2.22, 6.49, 35.21], [4.04, 9.54, 35.11], [-4.84, 5.54, 35.01], [0.24, 10.87, 34.86], [5.45, 6.85, 34.67], [3.11, 9.31, 33.82], [5.46, 7.09, 33.07], [3.12, 9.57, 32.23], [0.26, 12.64, 31.96], [2.26, 10.9, 31.86], [1.76, 6.86, 31.83], [-2.44, 2.87, 31.77], [2.64, 8.19, 31.55], [0.78, 11.25, 31.32], [5.39, 6.62, 30.47], [0.79, 11.4, 29.72], [5.34, 6.75, 28.86], [2.8, 9.89, 28.87], [4.5, 8.04, 28.41], [1.84, 11.16, 28.51], [2.0, 7.41, 28.11], [-4.37, 5.47, 28.28], [3.08, 8.61, 27.91], [1.16, 10.75, 27.14]], "largest_force_eV_per_A": 0.059}, "notes_on_the_results": {"warnings": ["ZnAl₂S₄'s bare levels, and so the dipole, are those of its partly filled plane, and may be far from a real surface's. So may the line-up, where the crystals hardly bond.", "Alone, the slab of SiO₂ has states deep in its gap, as a face that isn't fully reconstructed does. Its bare levels, the dipole and the work may therefore be far from a real surface's, and so may the line-up where the crystals hardly bond.", "Alone, the slab of SiO₂ has rearranged, moving an atom of O by 1.8 Å. Its bare levels are that slab's, and the work is measured against it.", "The comparison with measurements was made on an earlier build than this pair's runs, and wasn't repeated on theirs."], "why_null": "Values of bare_ionisation_energy_eV, bare_electron_affinity_eV, work_of_separation_J_per_m2, interface_dipole_eV and other_endings that aren't known to be sound are left out."}, "run_times": ["structure search with the learned potential PET-MAD and D3 (274 atoms): 1,498 s on 16 vCPUs (AMD EPYC).", "r²SCAN+rVV10 potentials and edges of a bulk crystal in our DFT code, 2 runs (9 to 14 atoms): 8 to 11 s each on 16 vCPUs (AMD EPYC, Intel Xeon).", "HSE06 band edges of a bulk crystal in our DFT code, 2 runs (9 to 14 atoms): 12 to 16 s each on 16 vCPUs (AMD EPYC).", "r²SCAN+rVV10 relaxation of a slab in our DFT code, 3 runs (112 to 274 atoms): 84 to 1,123 s each on 16 vCPUs (Intel Xeon).", "r²SCAN+rVV10 single point of a slab in our DFT code, 3 runs (112 to 274 atoms): 76 to 275 s each on 16 vCPUs (Intel Xeon).", "structure search with the learned potential PET-MAD and D3 (274 atoms): 1,100 s on 16 vCPUs (Intel Xeon).", "r²SCAN+rVV10 single point of a slab in our DFT code, 2 runs (274 atoms): 206 to 213 s each on 16 vCPUs (Intel Xeon).", "r²SCAN+rVV10 single point of a slab in our DFT code, 4 runs (112 to 162 atoms): 57 to 155 s each on 8 vCPUs (AMD EPYC, Intel Xeon).", "potentials and band edges of a bulk crystal in our DFT code, in r²SCAN+rVV10, 2 runs (9 to 14 atoms): 6 s each on 16 vCPUs (Intel Xeon).", "r²SCAN+rVV10 relaxation of a slab in our DFT code (274 atoms): 277 s on 32 vCPUs (Intel Xeon).", "r²SCAN+rVV10 relaxation of a slab in our DFT code, 2 runs (112 to 162 atoms): 154 to 339 s each on 16 vCPUs (Intel Xeon).", "energies of bare slabs, with their faces cut and relaxed, in the learned potential PET-MAD with D3 (162 atoms): 66 s on 4 vCPUs (Intel Xeon).", "HSE06 band edges of ZnAl₂S₄, at listed points and over the zone, in our DFT code (14 atoms): 23 s on 16 vCPUs (Intel Xeon).", "HSE06 band edges of SiO₂, at listed points and over the zone, in our DFT code (9 atoms): 8 s on 16 vCPUs (AMD EPYC)."]}